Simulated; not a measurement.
{"material": "Fm-3m HfN(100) on I4₁/amd ScVO₄(110)", "family": "metals on semiconductors and insulators", "design": {"substrate": "ScVO4", "film": "HfN", "fit": 1}, "method": "One abrupt interface between two stoichiometric slabs in vacuum, at 0 K, with the film strained to the substrate. Indices are on the axes of each space group's standard setting. Each crystal was relaxed beforehand in r²SCAN+rVV10 in VASP. The learned potential PET-MAD ranked its faces and endings, and with D3 chose the arrangement, and but for magnetic metals and some other magnets set the film's thinning and inner displacements and each slab's far face, which DFT holds as they are. r²SCAN+rVV10 in our DFT code (PAW, 480 eV, dipole correction) relaxed up to 6 Å on each side of the interface, and the same atoms of each slab alone, for up to three pairs of endings. The values are those of the pair with the highest work of separation less the cost of its two cuts, which is the potential's less what the bare slabs gain in DFT. Band edges are those of the unstrained bulk crystals in HSE06, plus any spin–orbit shift from r²SCAN in VASP, lined up by the atoms' potentials in each slab's middle, and followed to the interface along any field there.", "check_against_measurements": {"summary": "The barriers were compared with published measurements on 249 pairs, whatever face was measured and with a pair's two barriers related by its measured gap, and were 0.45 eV off for electrons and 0.53 for holes (root mean square), with the largest misses on wide gaps. Their differences between two substrates under one metal beat predicting none, though for electrons only narrowly without the gaps of over 5 eV, but those between two metals on one substrate didn't: they were 0.44 eV off against 0.38, though 70% of those measured at 0.2 eV or more had the right sign. The works were compared with those of 62 pairs, mostly from liquid drops on ceramics or glass and then raised by 28% (the median by which the solid metals' calculated surface energies exceed their liquids' measured surface tensions), and were 0.76 J/m² too high on average, most of all on nitrides, SiC and diamond, and their differences were worse than predicting none (1.04 against 0.54 J/m²). The dipole is unchecked. Where two metals' barriers were calculated to differ by 0.65 eV or more, the measured difference was typically a third of that, so a ranking of metals is the calculation's, and may not hold in real contacts. The 25 electron barriers that were calculated at 0.6 eV or less, with 1.5 eV or more for holes, were 0.5 eV too low on average. About a fifth of the library was added after this comparison: most of its magnets, ordered alloys and semimetals, every crystal of over 24 atoms, and those with Pr, Nd or a noble gas. Eleven electron barriers with those metals, seven of them Cr's, were then 0.77 eV off, or 0.43 without Cr on BN, which was 2.2 eV too low. Three more were stopped unfinished.", "properties": {"electron barrier": {"bar": "missed, with an error in a change of substrate of 0.63 eV, against a bar of 0.40 and 1.31 for predicting no change", "least_change_taken_as_resolved": "0.65 eV"}, "hole barrier": {"bar": "missed, with an error in a change of substrate of 0.80 eV, against a bar of 0.40 and 1.71 for predicting no change", "least_change_taken_as_resolved": "0.8 eV"}}, "failed": {"a barrier's change between two metals on one substrate": "an error of 0.44 eV, against a bar of 0.40 and 0.38 for predicting no change", "work of separation": "an error in a change of 1.04 J/m², against a bar of 0.45 and 0.54 for predicting no change"}}, "known_limit": "Against measurements of liquid metals on crystals with a gap, this method's works of separation did worse than predicting no change. They are those of ideal, clean faces, and can be many times the measured ones, above all on diamond, SiC and nitrides.", "warnings": ["Nothing tests how far the two crystals would react in time, or whether this interface could be grown. Other faces, endings or oxygen contents can give very different values."], "caution": "Some of these results are doubtful; see the notes after them.", "substrate": {"formula": "ScVO4", "space_group": "I4_1/amd", "lattice_lengths_A": [6.775, 6.775, 6.118], "face": "(110)", "cells_in_the_ending": 1, "outer_planes_before_relaxing": "O₂, ScV at 0.9 Å, O₂ at 1.9 Å, O₂ at 2.4 Å", "on_the_relaxed_bare_face": "each element's outermost atom lies at a depth of 0.0 Å for O, 0.9 Å for V and 1.1 Å for Sc", "hse06_gap_eV": 4.14, "r2scan_rvv10_gap_without_spin_orbit_coupling_eV": 2.99, "spin_orbit_coupling_included": false, "bare_ionisation_energy_eV": 8.87, "bare_electron_affinity_eV": 4.73}, "film": {"formula": "HfN", "space_group": "Fm-3m", "lattice_lengths_A": [4.514, 4.514, 4.514], "face": "(100)", "cells_in_the_ending": 1, "outer_planes_before_relaxing": "HfN, HfN at 2.3 Å", "on_the_relaxed_bare_face": "each element's outermost atom lies at a depth of 0.0 Å for N and 0.2 Å for Hf", "note": "The lattice lengths are the unstrained crystal's, and the bare levels the strained film's.", "bare_work_function_eV": 2.19}, "fit": "6 cells of HfN(100) on 2 of ScVO₄(110), with [011] along [001], in 58.6 Å² and 168 atoms; the film is strained by +0.1% and −4.2% in the plane and +0.8% along its normal", "values": {"electron_barrier_eV": 0.36, "hole_barrier_eV": 3.78, "work_of_separation_J_per_m2": 2.4, "shortest_distance_across_A": 1.97, "interface_dipole_eV": -2.89}, "standard_errors": {"electron_barrier_eV": 0.2, "hole_barrier_eV": 0.2, "interface_dipole_eV": 0.2}, "definitions": {"electron_barrier_eV": "The substrate's conduction edge less the Fermi level.", "hole_barrier_eV": "The Fermi level less the substrate's valence edge.", "work_of_separation_J_per_m2": "The energy to part the interface into two relaxed slabs, with the film still strained.", "shortest_distance_across_A": "The shortest distance between an atom of the substrate and one of the film.", "interface_dipole_eV": "How far joining raises the film's levels against the substrate's, from where a common vacuum level puts them.", "standard_errors": "Rough allowances for tied endings, a field in a slab, charge in r²SCAN's bands or a semimetal's gap on the k-mesh. They aren't statistical, and leave out the method's own error."}, "search": ["the learned potential PET-MAD, with D3's dispersion, relaxed 32 placings, and has a work of separation of 1.82 J/m² for this one", "ScVO₄ ends, before relaxing and in one cell of its face, in O₂, ScV at 0.9 Å, O₂ at 1.9 Å, O₂ at 2.4 Å", "HfN ends, before relaxing and in one cell of its face, in HfN, HfN at 2.3 Å"], "other_endings": [], "bonding": "shortest distance across 1.97 Å (Hf–O, the film's atom first); contacts within 1.17 times their covalent radii and 0.7 Å of both atoms' shortest: Hf–O 8.5 per nm² at 1.97–2.02 Å, N–V 1.7 per nm² at 2.38 Å, Hf–V 1.7 per nm² at 3.03 Å", "structure": {"cell_A": [[3.292, 5.156, 0.0], [-8.075, 5.156, 0.0], [0.0, 0.0, 46.08]], "symbols": "O O Sc V O O O O Sc V O O O O Sc V O O O O Sc V O O O O Sc V O O O O Sc V O O O O Sc V O O O O Sc V O O O O Sc V O O O O Sc V O O O O Sc V O O O O Sc V O O O O Sc V O O O O Sc V O O O O Sc V O O O O Sc V O O Hf N Hf N Hf N Hf N Hf N Hf N Hf N Hf N Hf N Hf N Hf N Hf N Hf N Hf N Hf N Hf N Hf N Hf N Hf N Hf N Hf N Hf N Hf N Hf N Hf N Hf N Hf N Hf N Hf N Hf N Hf N Hf N Hf N Hf N Hf N Hf N", "substrate_atoms": 96, "positions_from_the_learned_potential_A": [[-3.72, 6.26, 6.82], [-1.03, 4.06, 6.82], [-5.23, 5.17, 7.91], [-1.19, 2.58, 7.65], [-5.0, 7.44, 8.62], [0.21, 2.88, 8.64], [-6.68, 5.58, 9.27], [1.9, 4.74, 9.28], [-6.43, 7.74, 10.12], [-2.39, 5.16, 10.18], [-0.19, 1.4, 11.11], [-4.58, 8.91, 11.1], [0.64, 3.74, 11.64], [-5.42, 6.57, 11.63], [-3.59, 7.73, 12.56], [-5.23, 5.16, 12.56], [-0.92, 4.73, 13.49], [-3.87, 5.58, 13.49], [-5.06, 8.16, 14.03], [0.28, 2.15, 14.03], [-2.39, 5.16, 14.96], [1.65, 2.58, 14.96], [1.45, 4.0, 15.88], [-6.24, 6.32, 15.88], [-3.4, 6.32, 16.43], [-1.39, 4.0, 16.43], [0.45, 5.16, 17.35], [-3.59, 7.73, 17.35], [-4.96, 7.31, 18.28], [0.17, 3.0, 18.28], [-6.71, 5.58, 18.82], [1.92, 4.73, 18.82], [1.65, 2.58, 19.75], [-2.39, 5.16, 19.75], [-0.21, 1.41, 20.71], [-4.57, 8.9, 20.7], [0.66, 3.78, 21.22], [-5.43, 6.53, 21.22], [-1.24, 2.57, 22.15], [-5.19, 5.15, 22.15], [-0.98, 4.68, 23.04], [-3.81, 5.62, 23.04], [-5.08, 8.12, 23.56], [0.3, 2.19, 23.56], [-8.07, 5.16, 24.27], [-6.43, 7.73, 24.57], [2.15, 4.02, 25.66], [-6.91, 6.29, 25.65], [-1.33, 1.1, 6.82], [-3.43, 9.22, 6.82], [0.45, 5.17, 7.91], [-3.58, 7.74, 7.65], [-2.61, 2.28, 8.62], [-2.18, 8.03, 8.64], [-1.0, 5.58, 9.27], [-3.78, 4.74, 9.28], [-4.04, 2.58, 10.12], [-8.07, 5.16, 10.18], [-2.58, 6.55, 11.11], [-2.19, 3.75, 11.1], [-5.05, 3.74, 11.64], [0.27, 6.57, 11.63], [-1.2, 2.58, 12.56], [0.45, 5.16, 12.56], [-6.6, 4.73, 13.49], [1.82, 5.58, 13.49], [-2.67, 3.0, 14.03], [-2.11, 7.31, 14.03], [3.29, 5.16, 14.96], [-0.75, 7.73, 14.96], [-4.23, 4.0, 15.88], [-0.55, 6.32, 15.88], [-1.0, 1.16, 16.43], [-3.78, 9.15, 16.43], [-5.23, 5.16, 17.35], [-1.2, 2.58, 17.35], [-2.56, 2.15, 18.28], [-2.22, 8.16, 18.28], [-1.02, 5.58, 18.82], [-3.76, 4.73, 18.82], [-0.75, 7.73, 19.75], [3.29, 5.16, 19.75], [-2.57, 6.57, 20.7], [-2.21, 3.74, 20.7], [-5.0, 3.71, 21.28], [0.22, 6.6, 21.29], [-3.55, 7.74, 22.14], [0.41, 5.16, 22.15], [-6.52, 4.68, 23.13], [1.73, 5.62, 23.14], [-2.62, 2.99, 23.94], [-2.16, 7.33, 23.92], [-2.4, 5.13, 24.4], [-0.76, 7.72, 24.84], [-4.05, 4.29, 25.59], [-0.73, 6.02, 25.6], [-1.32, 0.85, 39.04], [-0.19, 5.58, 39.26], [-0.2, 5.58, 36.87], [-1.32, 0.85, 36.88], [-1.32, 0.85, 34.61], [-0.2, 5.58, 34.61], [-0.2, 5.58, 32.32], [-1.32, 0.85, 32.37], [1.97, 5.99, 30.08], [-0.2, 5.58, 29.97], [-0.22, 5.6, 27.58], [-1.34, 0.87, 27.78], [-6.7, 4.29, 39.04], [-5.58, 9.01, 39.26], [-5.58, 9.01, 36.87], [-6.7, 4.29, 36.88], [-6.7, 4.29, 34.61], [-5.58, 9.02, 34.61], [-5.58, 9.02, 32.31], [-6.71, 4.29, 32.37], [-6.71, 4.3, 30.08], [-5.58, 9.01, 29.99], [2.47, 3.87, 27.69], [-3.4, 9.42, 27.78], [-4.01, 2.57, 39.04], [-2.89, 7.3, 39.26], [-2.89, 7.3, 36.87], [-4.01, 2.57, 36.88], [-4.01, 2.57, 34.61], [-2.89, 7.3, 34.61], [-2.89, 7.3, 32.3], [-4.01, 2.57, 32.39], [-4.01, 2.57, 30.12], [-2.9, 7.3, 30.03], [-2.89, 7.3, 27.93], [-4.01, 2.57, 27.89], [0.33, 3.43, 39.04], [-1.84, 3.0, 39.26], [-1.84, 3.0, 36.87], [0.33, 3.43, 36.88], [0.33, 3.43, 34.61], [-1.84, 3.0, 34.61], [-1.84, 3.0, 32.31], [0.33, 3.43, 32.37], [0.34, 3.44, 30.08], [-1.84, 2.99, 30.04], [-1.84, 3.0, 27.93], [0.29, 3.44, 27.79], [-5.06, 6.87, 39.04], [-7.22, 6.44, 39.26], [-7.23, 6.44, 36.87], [-5.06, 6.87, 36.88], [-5.06, 6.87, 34.61], [-7.23, 6.44, 34.61], [-7.23, 6.44, 32.31], [-5.06, 6.87, 32.37], [-5.07, 6.86, 30.08], [-7.23, 6.44, 29.99], [-7.2, 6.42, 27.69], [-5.03, 6.86, 27.79], [-2.36, 5.15, 39.04], [-4.53, 4.72, 39.26], [-4.54, 4.72, 36.87], [-2.36, 5.15, 36.88], [-2.37, 5.15, 34.61], [-4.53, 4.72, 34.61], [-4.54, 4.72, 32.32], [-2.37, 5.15, 32.38], [-2.37, 5.15, 30.1], [-4.54, 4.72, 29.97], [-4.52, 4.7, 27.58], [-2.37, 5.15, 27.83]], "relaxed_positions_A": [[-3.72, 6.26, 6.82], [-1.03, 4.06, 6.82], [-5.23, 5.17, 7.91], [-1.19, 2.58, 7.65], [-5.0, 7.44, 8.62], [0.21, 2.88, 8.64], [-6.68, 5.58, 9.27], [1.9, 4.74, 9.28], [-6.43, 7.74, 10.12], [-2.39, 5.16, 10.18], [-0.19, 1.4, 11.11], [-4.58, 8.91, 11.1], [0.64, 3.74, 11.64], [-5.42, 6.57, 11.63], [-3.59, 7.73, 12.56], [-5.23, 5.16, 12.56], [-0.92, 4.73, 13.49], [-3.87, 5.58, 13.49], [-5.06, 8.16, 14.03], [0.28, 2.15, 14.03], [-2.39, 5.16, 14.96], [1.65, 2.58, 14.96], [1.45, 4.0, 15.88], [-6.24, 6.32, 15.88], [-3.4, 6.32, 16.43], [-1.39, 4.0, 16.43], [0.45, 5.16, 17.35], [-3.59, 7.73, 17.35], [-4.96, 7.31, 18.28], [0.17, 3.0, 18.28], [-6.71, 5.58, 18.82], [1.92, 4.73, 18.82], [1.65, 2.58, 19.75], [-2.39, 5.16, 19.75], [-0.19, 1.46, 20.63], [-4.55, 8.92, 20.69], [0.66, 3.88, 21.21], [-5.43, 6.52, 21.16], [-1.24, 2.48, 22.05], [-5.13, 5.19, 22.14], [-1.16, 4.51, 23.05], [-3.74, 5.69, 23.03], [-5.08, 8.24, 23.4], [0.37, 2.1, 23.27], [-8.11, 5.27, 24.15], [-6.47, 7.84, 24.36], [2.13, 4.11, 25.52], [-7.15, 6.51, 25.56], [-1.33, 1.1, 6.82], [-3.43, 9.22, 6.82], [0.45, 5.17, 7.91], [-3.58, 7.74, 7.65], [-2.61, 2.28, 8.62], [-2.18, 8.03, 8.64], [-1.0, 5.58, 9.27], [-3.78, 4.74, 9.28], [-4.04, 2.58, 10.12], [-8.07, 5.16, 10.18], [-2.58, 6.55, 11.11], [-2.19, 3.75, 11.1], [-5.05, 3.74, 11.64], [0.27, 6.57, 11.63], [-1.2, 2.58, 12.56], [0.45, 5.16, 12.56], [-6.6, 4.73, 13.49], [1.82, 5.58, 13.49], [-2.67, 3.0, 14.03], [-2.11, 7.31, 14.03], [3.29, 5.16, 14.96], [-0.75, 7.73, 14.96], [-4.23, 4.0, 15.88], [-0.55, 6.32, 15.88], [-1.0, 1.16, 16.43], [-3.78, 9.15, 16.43], [-5.23, 5.16, 17.35], [-1.2, 2.58, 17.35], [-2.56, 2.15, 18.28], [-2.22, 8.16, 18.28], [-1.02, 5.58, 18.82], [-3.76, 4.73, 18.82], [-0.75, 7.73, 19.75], [3.29, 5.16, 19.75], [-2.58, 6.58, 20.67], [-2.21, 3.71, 20.64], [-4.96, 3.73, 21.28], [0.12, 6.6, 21.33], [-3.44, 7.79, 22.21], [0.26, 5.14, 22.24], [-6.46, 4.72, 23.1], [1.59, 5.84, 23.18], [-2.3, 3.26, 25.42], [-2.07, 7.46, 23.92], [-2.4, 5.18, 24.57], [-1.15, 7.88, 25.3], [-4.45, 4.6, 25.47], [-0.72, 6.02, 25.54], [-1.46, 1.03, 38.89], [-0.33, 5.75, 39.11], [-0.34, 5.75, 36.72], [-1.46, 1.03, 36.73], [-1.46, 1.03, 34.45], [-0.33, 5.75, 34.45], [-0.34, 5.75, 32.13], [-1.46, 1.03, 32.23], [1.82, 6.19, 29.94], [-0.34, 5.75, 29.81], [-0.33, 5.73, 27.5], [-1.47, 1.04, 27.67], [-6.84, 4.47, 38.89], [-5.72, 9.19, 39.11], [-5.72, 9.19, 36.72], [-6.84, 4.46, 36.73], [-6.84, 4.47, 34.45], [-5.72, 9.19, 34.45], [-5.72, 9.19, 32.13], [-6.84, 4.47, 32.24], [-6.85, 4.47, 29.95], [-5.72, 9.19, 29.81], [2.35, 4.04, 27.51], [-3.56, 9.62, 27.69], [-4.15, 2.75, 38.89], [-3.02, 7.47, 39.11], [-3.03, 7.47, 36.72], [-4.15, 2.75, 36.73], [-4.15, 2.75, 34.45], [-3.03, 7.47, 34.45], [-3.02, 7.47, 32.11], [-4.15, 2.75, 32.22], [-4.13, 2.75, 29.92], [-3.02, 7.47, 29.8], [-3.04, 7.49, 27.63], [-4.12, 2.75, 27.66], [0.19, 3.61, 38.89], [-1.98, 3.18, 39.11], [-1.98, 3.18, 36.72], [0.19, 3.61, 36.73], [0.19, 3.61, 34.45], [-1.98, 3.18, 34.45], [-1.98, 3.18, 32.15], [0.19, 3.6, 32.23], [0.18, 3.61, 29.95], [-1.98, 3.17, 29.83], [-1.98, 3.16, 27.36], [0.16, 3.61, 27.68], [-5.19, 7.04, 38.89], [-7.36, 6.61, 39.11], [-7.37, 6.61, 36.72], [-5.2, 7.04, 36.73], [-5.2, 7.04, 34.45], [-7.36, 6.61, 34.45], [-7.36, 6.61, 32.13], [-5.2, 7.04, 32.24], [-5.19, 7.04, 29.95], [-7.37, 6.62, 29.83], [-7.36, 6.61, 27.54], [-5.18, 7.04, 27.66], [-2.5, 5.33, 38.89], [-4.67, 4.89, 39.11], [-4.67, 4.89, 36.72], [-2.5, 5.32, 36.73], [-2.5, 5.32, 34.45], [-4.67, 4.9, 34.45], [-4.67, 4.89, 32.13], [-2.5, 5.32, 32.22], [-2.51, 5.31, 29.93], [-4.68, 4.9, 29.8], [-4.7, 4.91, 27.43], [-2.52, 5.32, 27.68]], "largest_force_eV_per_A": 0.06}, "notes_on_the_results": {"warnings": ["The Fermi level has reached r²SCAN's own conduction band, whose carriers hold it back, so the barriers are less sure. The edges are read just behind the relaxed atoms.", "The joined cell has rearranged, moving an atom of O in ScVO₄ by 1.9 Å, and another search could end elsewhere."]}, "run_times": ["structure search with the learned potential PET-MAD and D3 (168 atoms): 273 s on 16 vCPUs (AMD EPYC).", "r²SCAN+rVV10 potentials and edges of a bulk crystal in our DFT code (12 atoms): 7 s on 16 vCPUs (AMD EPYC).", "HSE06 band edges of a bulk crystal in our DFT code (12 atoms): 10 s on 16 vCPUs (AMD EPYC).", "r²SCAN+rVV10 relaxation of a slab in our DFT code, 4 runs (72 to 168 atoms): 97 to 3,050 s each on 16 vCPUs (Intel Xeon).", "r²SCAN+rVV10 single point of a slab in our DFT code (168 atoms): 275 s on 60 vCPUs (AMD EPYC).", "r²SCAN+rVV10 single point of a slab in our DFT code, 2 runs (72 to 96 atoms): 95 to 157 s each on 16 vCPUs (Intel Xeon)."]}